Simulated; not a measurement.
{"property": "the binding of an adsorbed atom to a step, and its effect on the step's energy", "crystal": "fcc Cu", "terrace": "(111)", "step": "the B step (close-packed, with a triangular microfacet)", "guest": "Cl", "series": ["Adsorbed atoms at the B step (close-packed, with a triangular microfacet) on Cu(111), by the guest", "Cl adsorbed at steps, by the surface and its step"], "method": "Plane-wave PAW DFT in VASP 6.6.1, in r²SCAN+rVV10, PBEsol and RPBE, with the datasets Cl and Cu (made for PBE), a cutoff of 400 eV and 0.3 eV of first-order Methfessel–Paxton smearing, from which the energies are extrapolated to none. In rVV10, b is 11.95. PBEsol relaxed the atoms, keeping their symmetry, until no force passed 0.019 eV/Å, with rough real-space projectors and 8 k-points in the whole zone. Each method's energy is a single point on that structure, stretched to the method's own bulk lattice, on 18 k-points in PBEsol and as dense a mesh in the others. The runs have no spin. There is no spin–orbit, zero-point or thermal term. No reconstruction was tried, though some real faces and edges have one. The slab is a (332) vicinal face of 81 atoms, about 5 layers thick with its lowest 39 atoms held, whose terraces are 11.7 Å wide. It has one guest in each 7.6 Å along the steps. All sites share that cell and k-mesh, and the single points have a dipole correction.", "definitions": "The guest was relaxed from 4 hollow, bridge and top sites in the terrace's middle, and from 7 at the step: the hollows beside its edge or its foot, which is the lower terrace's first bare row, and the edge's bridges and tops. Starts that ended alike are listed once, and one that slid to a repeat of a terrace's site nearer to a step is left out, though it can lie lower. Up to three sites at each place, within 0.15 eV of its lowest, then had each method's single point. No vibrations were calculated, so some sites may be saddles. Sites under the surface, at kinks or in place of a host's atom weren't tried, and may lie lower. The binding is the lowest energy in the terrace's middle less the lowest at the step, so a positive one means that the guest gathers at steps. The ratio of occupancies is the Boltzmann factor of that alone, for dilute guests in equilibrium. The change in the step's energy is for moving one guest from the terraces to each 7.6 Å of step. Distances are PBEsol's, with the edge and the terrace's plane taken at the unrelaxed sites, and neighbours' coordinates are along the step, across it towards the lower terrace, and up from the terrace. A change in the work function is from the clean slab's, is converged only to about 0.04 eV, and is left out where a run's density hadn't settled enough for that.", "known_errors": "This method missed our check against 30 observations of whether a guest gathers at steps, which asked it to beat always guessing steps. The sign of r²SCAN+rVV10's binding was right in 27 of the 29 that it was run on, and PBEsol's and RPBE's in 28 of 30, exactly as many as by that guess. Every wrong sign was that of a binding within about 0.06 eV of zero, and r²SCAN+rVV10's for Fe in Pt compared unlike magnetic states. The test is weak: only two of the observed guests stay on terraces, several were seen as rows and not as single atoms, and it doesn't test the binding's size. Those counts are for our usual k-mesh. On a denser one, r²SCAN+rVV10's binding of S on Cu(100) goes from just under zero to 0.02 eV, which makes that sign wrong too. The cell's size is the largest numerical error that we found. In PBEsol tests of guests on Cu, Mo and Ru, terraces about 1.5 times as wide moved the binding by 0.01 to 0.12 eV, which is 5 to 40% of those over 0.1 eV. From five to seven layers, that of Cu in Mo ranged from 0.30 to 0.35 eV. From five to eight, that of In in Cu fell from 0.13 to 0.09 eV, though on a denser k-mesh only from 0.11 to 0.10. Denser meshes moved four guests' bindings by at most 0.02 eV (17%), but that of S on a thinner slab of Cu(100) from 0.03 to 0.06 eV. For 40 guests on Cu and Ag that we chose for their sensitivity to the mesh, one 1.4 times as dense each way as our usual one moved the bindings by a median of 0.03 eV and by at most 0.05 eV, and those over 0.1 eV by 4 to 30%. On Al, a mesh 1.7 times as dense each way as our usual one moved them by up to 0.05 eV, which took that of Ag from 0.25 to 0.20 eV (20%). Relaxing in each method moved those of In and O on Cu, which have no spin, by under 0.01 eV (5%). In r²SCAN+rVV10 it lowered that of Mo in Cu, whose moment differs between methods, by 0.03 eV (19%). Randomly moved starts found no lower site in four cases.", "binding_to_the_step_eV": {"r²SCAN+rVV10": 0.27, "PBEsol": 0.28, "RPBE": 0.35}, "agreement": "The methods agree on its sign, and their range is 27% of their mean.", "lowest_at_the_step": {"r²SCAN+rVV10": "site 4, or site 5, within 0.05 eV", "PBEsol": "site 4, or site 5, within 0.05 eV", "RPBE": "site 4"}, "check_of_the_k_mesh": "On the relaxations' mesh, which is about 1.5 times as coarse each way, PBEsol's binding changes by -1 meV (0%), and its energies relative to the terrace by up to 11 meV.", "log10_of_the_ratio_of_the_best_step_site's_occupancy_to_the_best_terrace_site's": {"25 °C": {"r²SCAN+rVV10": 4.6, "PBEsol": 4.7, "RPBE": 6.0}, "200 °C": {"r²SCAN+rVV10": 2.9, "PBEsol": 3.0, "RPBE": 3.8}, "400 °C": {"r²SCAN+rVV10": 2.1, "PBEsol": 2.1, "RPBE": 2.7}}, "change_in_the_step's_energy_at_this_coverage_meV_per_ang": {"r²SCAN+rVV10": -36, "PBEsol": -37, "RPBE": -45}, "clean_step_energy_from_thicker_slabs_meV_per_ang": {"r²SCAN+rVV10": 125, "PBEsol": 119, "RPBE": 84}, "sites": [{"site": 1, "place": "on the terrace, in an fcc hollow", "nearest_atoms": "3 Cu of the terrace at 2.33 to 2.34 Å", "above_the_terrace's_plane_ang": 1.78, "energy_relative_to_the_lowest_on_the_terrace_eV": {"r²SCAN+rVV10": 0.0, "PBEsol": 0.0, "RPBE": 0.0}, "change_in_the_work_function_eV": {"PBEsol": 0.02}, "neighbours_from_the_guest_ang": ["Cu 0.00 -1.50 -1.78", "Cu 1.30 0.77 -1.78", "Cu -1.30 0.77 -1.78"]}, {"site": 2, "place": "on the terrace, in an hcp hollow", "nearest_atoms": "3 Cu of the terrace at 2.34 Å", "above_the_terrace's_plane_ang": 1.8, "energy_relative_to_the_lowest_on_the_terrace_eV": {"r²SCAN+rVV10": 0.01, "PBEsol": 0.0, "RPBE": 0.0}}, {"site": 3, "place": "on the terrace", "nearest_atoms": "1 Cu of the terrace at 2.16 Å", "above_the_terrace's_plane_ang": 2.14, "energy_above_this_place's_lowest_in_the_relaxations_eV": {"PBEsol": 0.5}}, {"site": 4, "place": "at the step", "nearest_atoms": "2 Cu of the edge at 2.22 Å", "beyond_the_edge_ang": 0.61, "above_the_edge_ang": 1.64, "energy_relative_to_the_lowest_on_the_terrace_eV": {"r²SCAN+rVV10": -0.27, "PBEsol": -0.28, "RPBE": -0.35}, "neighbours_from_the_guest_ang": ["Cu 1.29 -0.66 -1.68", "Cu -1.29 -0.66 -1.68"]}, {"site": 5, "place": "at the step, in an fcc hollow", "nearest_atoms": "2 Cu of the edge at 2.27 Å and 1 Cu of the terrace at 2.49 Å", "beyond_the_edge_ang": -0.45, "above_the_edge_ang": 1.72, "energy_relative_to_the_lowest_on_the_terrace_eV": {"r²SCAN+rVV10": -0.27, "PBEsol": -0.28, "RPBE": -0.27}}, {"site": 6, "place": "at the step, in an hcp hollow", "nearest_atoms": "1 Cu of the edge at 2.29 Å and 2 Cu of the terrace at 2.39 Å", "beyond_the_edge_ang": -1.31, "above_the_edge_ang": 1.78, "energy_above_this_place's_lowest_in_the_relaxations_eV": {"PBEsol": 0.2}}, {"site": 7, "place": "at the step", "nearest_atoms": "1 Cu of the edge at 2.25 Å and 1 Cu of the terrace at 2.36 Å", "beyond_the_edge_ang": 2.22, "above_the_edge_ang": 0.3, "energy_above_this_place's_lowest_in_the_relaxations_eV": {"PBEsol": 0.39}}, {"site": 8, "place": "at the step", "nearest_atoms": "1 Cu of the edge at 2.11 Å", "beyond_the_edge_ang": 0.64, "above_the_edge_ang": 1.91, "energy_above_this_place's_lowest_in_the_relaxations_eV": {"PBEsol": 0.49}}], "clean_slab_in_PBEsol": {"work_function_eV": 4.74, "atom_of_the_terrace": {"neighbours_within_3.0_ang": 9, "filled_d_states'_centre_relative_to_the_Fermi_level_eV": -2.63}, "atom_of_the_foot": {"neighbours_within_3.0_ang": 11, "filled_d_states'_centre_relative_to_the_Fermi_level_eV": -2.85}, "atom_of_the_edge": {"neighbours_within_3.0_ang": 7, "filled_d_states'_centre_relative_to_the_Fermi_level_eV": -2.46}}, "bulk_lattices_ang": {"r²SCAN+rVV10": {"a": 3.571}, "PBEsol": {"a": 3.57}, "RPBE": {"a": 3.677}}, "run_times": ["r²SCAN+rVV10 fit of a bulk lattice, in VASP (1 atoms): 269 s on 16 vCPUs (AMD EPYC).", "PBEsol fit of a bulk lattice, in VASP (1 atoms): 50 s on 16 vCPUs (AMD EPYC).", "RPBE fit of a bulk lattice, in VASP (1 atoms): 55 s on 16 vCPUs (AMD EPYC).", "PBEsol relaxation of a slab, in VASP (27 atoms): 444 s on 16 vCPUs (AMD EPYC).", "PBEsol relaxation of a slab, in VASP, 11 runs (82 atoms): 701 to 5,063 s each on 32 vCPUs (AMD EPYC, Intel Xeon).", "PBEsol relaxation of a slab, in VASP, which ended unfinished, 5 runs (82 atoms): 1,246 to 2,096 s each on 32 vCPUs (AMD EPYC).", "PBEsol single point of a slab, in VASP, 6 runs (81 to 82 atoms): 619 to 3,317 s each on 32 vCPUs (AMD EPYC, Intel Xeon).", "r²SCAN+rVV10 single point of a slab, in VASP, 4 runs (82 atoms): 852 to 1,509 s each on 32 vCPUs (AMD EPYC, Intel Xeon).", "RPBE single point of a slab, in VASP, 4 runs (82 atoms): 889 to 1,334 s each on 32 vCPUs (AMD EPYC, Intel Xeon)."]}